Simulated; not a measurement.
{"material": "Fd-3m La₂Hf₂O₇(110) on P-3m1 SrMg₂As₂(0001)", "family": "junctions of semiconductors and insulators", "design": {"substrate": "SrMg2As2", "film": "La2Hf2O7", "fit": 1}, "method": "One abrupt interface between two stoichiometric slabs in vacuum, at 0 K, with the film strained to the substrate. Indices are on the axes of each space group's standard setting. Each crystal was relaxed beforehand in r²SCAN+rVV10 in VASP. The learned potential PET-MAD ranked its faces and endings, and with D3 chose the arrangement, and but for magnetic metals and some other magnets set the film's thinning and inner displacements and each slab's far face, which DFT holds as they are. r²SCAN+rVV10 in our DFT code (PAW, 480 eV, dipole correction) relaxed up to 6 Å on each side of the interface, and the same atoms of each slab alone, for up to three pairs of endings. The values are those of the pair with the highest work of separation less the cost of its two cuts, which is the potential's less what the bare slabs gain in DFT. Band edges are those of the unstrained bulk crystals in HSE06, plus any spin–orbit shift from r²SCAN in VASP, lined up by the atoms' potentials in each slab's middle, and followed to the interface along any field there.", "check_against_measurements": {"summary": "The valence offsets were compared with published measurements on 103 pairs, whatever face was measured, and the conduction offsets on 40, many of them derived from measured gaps. They were 0.91 and 0.93 eV off (root mean square). Half of the valence offsets were within 0.38 eV, but 19 missed by over 1 eV, and the worst by 3.9 eV. Sorted afterwards, those with a face that is said to be made neutral by a partly filled plane, or with a warning of a field, did no better than predicting no change, and those with a gap of over 6 eV were about 1.2 eV off. The work and the dipole are unchecked. About a fifth of the library was added after this comparison: most of its magnets, ordered alloys and semimetals, every crystal of over 24 atoms, and those with Pr, Nd or a noble gas.", "properties": {"valence offset": {"bar": "missed, with a mean error in a change of 0.92 eV, against a bar of 0.35 and 1.76 for predicting no change", "least_change_taken_as_resolved": "0.95 eV"}, "conduction offset": {"bar": "missed, with a mean error in a change of 0.70 eV, against a bar of 0.35 and 1.42 for predicting no change", "least_change_taken_as_resolved": "0.95 eV"}}}, "known_limit": "Our DFT code often warns that a k-mesh, which is shifted off Γ, lacks the crystal's symmetry. For 107 bulk crystals with that warning, the HSE06 gaps were within 0.1 eV of VASP's. Its effect on the slabs is untested.", "warnings": ["Nothing tests how far the two crystals would react in time, or whether this interface could be grown. Other faces, endings or oxygen contents can give very different values."], "caution": "Some of these results are doubtful; see the notes after them.", "substrate": {"formula": "SrMg2As2", "space_group": "P-3m1", "lattice_lengths_A": [4.402, 4.402, 7.389], "face": "(0001)", "cells_in_the_ending": 1, "outer_planes_before_relaxing": "Mg, As at 0.8 Å, Sr at 2.7 Å", "on_the_relaxed_bare_face": "each element's outermost atom lies at a depth of 0.0 Å for Mg, 0.6 Å for As and 2.6 Å for Sr", "hse06_gap_eV": 1.86, "r2scan_rvv10_gap_without_spin_orbit_coupling_eV": 1.7, "spin_orbit_coupling_included": true, "bare_ionisation_energy_eV": 4.18, "bare_electron_affinity_eV": 2.33}, "film": {"formula": "La2Hf2O7", "space_group": "Fd-3m", "lattice_lengths_A": [10.736, 10.736, 10.736], "face": "(110)", "cells_in_the_ending": 1, "outer_planes_before_relaxing": "O₂, LaHf at 0.3 Å, O₂ at 0.7 Å, La₂Hf₂O₆ at 2.2 Å (the cut goes through a plane of O₄, and leaves it partly filled, with O₂)", "on_the_relaxed_bare_face": "each element's outermost atom lies at a depth of 0.0 Å for O, 0.2 Å for La and 0.3 Å for Hf", "note": "The lattice lengths are the unstrained crystal's, and the bare levels the strained film's.", "hse06_gap_eV": 5.9, "r2scan_rvv10_gap_without_spin_orbit_coupling_eV": 4.76, "spin_orbit_coupling_included": true, "bare_ionisation_energy_eV": 6.74, "bare_electron_affinity_eV": 0.84}, "fit": "2 cells of La₂Hf₂O₇(110) on 10 of SrMg₂As₂(0001), with [1-10] along [1-100], in 167.8 Å² and 370 atoms; the film is strained by +2.5% and +0.4% in the plane and −1.0% along its normal", "values": {"valence_offset_eV": -3.48, "conduction_offset_eV": 0.56, "work_of_separation_J_per_m2": 0.86, "shortest_distance_across_A": 1.99, "interface_dipole_eV": -0.92, "alignment": "straddling (type I), with the lower conduction edge in SrMg₂As₂ and the higher valence edge in SrMg₂As₂"}, "standard_errors": {}, "definitions": {"valence_offset_eV": "The film's valence edge less the substrate's.", "conduction_offset_eV": "The film's conduction edge less the substrate's.", "work_of_separation_J_per_m2": "The energy to part the interface into two relaxed slabs, with the film still strained.", "shortest_distance_across_A": "The shortest distance between an atom of the substrate and one of the film.", "interface_dipole_eV": "How far joining raises the film's levels against the substrate's, from where a common vacuum level puts them."}, "search": ["the learned potential PET-MAD, with D3's dispersion, relaxed 32 placings, and has a work of separation of 0.86 J/m² for this one", "SrMg₂As₂ ends, before relaxing and in one cell of its face, in Mg, As at 0.8 Å, Sr at 2.7 Å", "La₂Hf₂O₇ ends, before relaxing and in one cell of its face, in O₂, LaHf at 0.3 Å, O₂ at 0.7 Å, La₂Hf₂O₆ at 2.2 Å (the cut goes through a plane of O₄, and leaves it partly filled, with O₂)"], "other_endings": [], "bonding": "shortest distance across 1.99 Å (O–Mg, the film's atom first); contacts within 1.17 times their covalent radii and 0.7 Å of both atoms' shortest: O–Mg 3.6 per nm² at 1.99–2.11 Å, Hf–As 1.2 per nm² at 2.94–3.16 Å, La–As 1.2 per nm² at 3.06–3.12 Å", "structure": {"cell_A": [[0.0, 7.624, 0.0], [-22.01, 0.0, 0.0], [0.0, 0.0, 56.0]], "symbols": "Mg As Sr As Mg Mg As Sr As Mg Mg As Sr As Mg Mg As Sr As Mg Mg As Sr As Mg Mg As Sr As Mg Mg As Sr As Mg Mg As Sr As Mg Mg As Sr As Mg Mg As Sr As Mg Mg As Sr As Mg Mg As Sr As Mg Mg As Sr As Mg Mg As Sr As Mg Mg As Sr As Mg Mg As Sr As Mg Mg As Sr As Mg Mg As Sr As Mg Mg As Sr As Mg Mg As Sr As Mg Mg As Sr As Mg Mg As Sr As Mg Mg As Sr As Mg Mg As Sr As Mg Mg As Sr As Mg Mg As Sr As Mg Mg As Sr As Mg Mg As Sr As Mg Mg As Sr As Mg Mg As Sr As Mg O O La Hf O O La La Hf Hf O O O O O O O O O O La La Hf Hf O O O O La La Hf Hf O O O O O O O O O O La La Hf Hf O O O O La La Hf Hf O O O O O O O O O O La La Hf Hf O O O O La La Hf Hf O O O O O O O O O O La La Hf Hf O O O O La La Hf Hf O O O O O O O O La Hf O O O O La Hf O O La La Hf Hf O O O O O O O O O O La La Hf Hf O O O O La La Hf Hf O O O O O O O O O O La La Hf Hf O O O O La La Hf Hf O O O O O O O O O O La La Hf Hf O O O O La La Hf Hf O O O O O O O O O O La La Hf Hf O O O O La La Hf Hf O O O O O O O O La Hf O O", "substrate_atoms": 150, "positions_from_the_learned_potential_A": [[-15.41, 1.27, 7.47], [-17.61, 2.54, 8.06], [-17.61, 0.0, 10.07], [-15.41, 1.27, 11.99], [-17.61, 2.54, 12.8], [-15.41, 1.27, 14.69], [-17.61, 2.54, 15.5], [-17.61, 0.0, 17.44], [-15.41, 1.27, 19.38], [-17.61, 2.54, 20.18], [-15.41, 1.27, 22.08], [-17.61, 2.53, 22.88], [-17.6, 7.61, 24.83], [-15.29, 1.31, 26.91], [-17.55, 2.52, 27.39], [-17.61, 5.09, 7.47], [-19.81, 6.36, 8.06], [-19.81, 3.82, 10.07], [-17.61, 5.08, 11.99], [-19.81, 6.35, 12.8], [-17.61, 5.08, 14.69], [-19.81, 6.35, 15.5], [-19.81, 3.81, 17.44], [-17.61, 5.08, 19.38], [-19.81, 6.35, 20.18], [-17.61, 5.08, 22.08], [-19.81, 6.35, 22.88], [-19.77, 3.8, 24.83], [-17.52, 5.04, 26.73], [-19.54, 6.28, 27.7], [-11.01, 1.27, 7.47], [-13.21, 2.54, 8.06], [-13.2, 0.0, 10.07], [-11.0, 1.27, 11.99], [-13.21, 2.54, 12.8], [-11.0, 1.27, 14.69], [-13.21, 2.54, 15.5], [-13.21, 0.0, 17.44], [-11.0, 1.27, 19.38], [-13.21, 2.54, 20.18], [-11.0, 1.27, 22.08], [-13.2, 2.55, 22.84], [-13.23, 0.09, 24.76], [-10.9, 1.32, 26.71], [-12.93, 2.75, 27.68], [-13.21, 5.09, 7.47], [-15.41, 6.36, 8.06], [-15.41, 3.82, 10.07], [-13.21, 5.08, 11.99], [-15.41, 6.35, 12.8], [-13.21, 5.08, 14.69], [-15.41, 6.35, 15.5], [-15.41, 3.81, 17.44], [-13.21, 5.08, 19.38], [-15.41, 6.35, 20.18], [-13.21, 5.08, 22.08], [-15.42, 6.36, 22.87], [-15.41, 3.74, 24.77], [-13.3, 5.06, 26.4], [-15.35, 6.36, 27.3], [-6.61, 1.27, 7.47], [-8.81, 2.54, 8.06], [-8.8, 0.0, 10.07], [-6.6, 1.27, 11.99], [-8.8, 2.54, 12.8], [-6.6, 1.27, 14.69], [-8.8, 2.54, 15.5], [-8.8, 7.62, 17.44], [-6.6, 1.27, 19.38], [-8.8, 2.54, 20.18], [-6.6, 1.27, 22.08], [-8.79, 2.54, 22.88], [-8.8, 0.03, 24.87], [-6.63, 1.25, 27.07], [-8.61, 2.79, 27.72], [-8.81, 5.09, 7.47], [-11.01, 6.36, 8.06], [-11.0, 3.82, 10.07], [-8.8, 5.08, 11.99], [-11.0, 6.35, 12.8], [-8.8, 5.08, 14.69], [-11.0, 6.35, 15.5], [-11.0, 3.81, 17.44], [-8.8, 5.08, 19.38], [-11.0, 6.35, 20.18], [-8.8, 5.08, 22.08], [-10.99, 6.36, 22.87], [-10.99, 3.81, 24.78], [-8.99, 5.18, 26.88], [-11.44, 6.45, 27.32], [-2.21, 1.27, 7.47], [-4.4, 2.54, 8.06], [-4.4, 0.0, 10.07], [-2.2, 1.27, 11.99], [-4.4, 2.54, 12.8], [-2.2, 1.27, 14.69], [-4.4, 2.54, 15.5], [-4.4, 0.0, 17.44], [-2.2, 1.27, 19.38], [-4.4, 2.54, 20.18], [-2.2, 1.27, 22.08], [-4.42, 2.54, 22.9], [-4.41, 7.57, 24.86], [-2.26, 1.16, 26.66], [-4.38, 2.51, 27.44], [-4.41, 5.09, 7.47], [-6.61, 6.36, 8.06], [-6.6, 3.82, 10.07], [-4.4, 5.08, 11.99], [-6.6, 6.35, 12.8], [-4.4, 5.08, 14.69], [-6.6, 6.35, 15.5], [-6.6, 3.81, 17.44], [-4.4, 5.08, 19.38], [-6.6, 6.35, 20.18], [-4.4, 5.08, 22.08], [-6.6, 6.34, 22.91], [-6.62, 3.8, 24.86], [-4.35, 5.08, 26.91], [-6.62, 6.29, 27.48], [-19.81, 1.27, 7.47], [-0.0, 2.54, 8.06], [-22.01, 0.0, 10.07], [-19.81, 1.27, 11.99], [-22.01, 2.54, 12.8], [-19.81, 1.27, 14.69], [-22.01, 2.54, 15.5], [0.0, 0.0, 17.44], [-19.81, 1.27, 19.38], [-22.01, 2.54, 20.18], [-19.81, 1.27, 22.08], [-0.0, 2.54, 22.89], [-21.99, 7.62, 24.84], [-19.84, 1.24, 26.87], [-0.38, 2.7, 27.35], [-0.0, 5.09, 7.47], [-2.2, 6.36, 8.06], [-2.2, 3.82, 10.07], [-0.0, 5.08, 11.99], [-2.2, 6.35, 12.8], [-0.0, 5.08, 14.69], [-2.2, 6.35, 15.5], [-2.2, 3.81, 17.44], [-0.0, 5.08, 19.38], [-2.2, 6.35, 20.18], [-0.0, 5.08, 22.08], [-2.21, 6.35, 22.88], [-2.24, 3.85, 24.78], [-21.83, 5.1, 26.71], [-1.96, 6.34, 27.75], [-11.63, 2.94, 48.53], [-11.64, 6.34, 48.53], [-10.2, 0.86, 48.31], [-10.52, 4.65, 48.19], [-20.0, 6.12, 47.96], [-20.0, 3.18, 47.96], [-13.1, 6.58, 46.56], [-13.1, 2.72, 46.55], [-18.78, 6.47, 46.39], [-18.78, 2.83, 46.38], [-11.49, 0.84, 46.5], [-14.31, 4.65, 46.43], [-17.86, 4.65, 46.44], [-19.29, 0.84, 46.69], [-11.23, 4.64, 46.39], [-14.63, 0.84, 46.48], [-9.02, 6.24, 44.89], [-17.2, 6.93, 45.1], [-17.2, 2.37, 45.09], [-9.02, 3.07, 44.89], [-15.86, 4.66, 44.79], [-10.5, 0.84, 44.48], [-10.43, 4.65, 44.51], [-15.77, 0.84, 44.74], [-11.7, 3.07, 44.23], [-14.48, 2.39, 44.23], [-14.48, 6.91, 44.23], [-11.7, 6.23, 44.23], [-18.6, 2.74, 42.72], [-18.6, 6.56, 42.72], [-13.1, 2.75, 42.72], [-13.1, 6.56, 42.72], [-17.24, 4.65, 42.72], [-8.97, 0.84, 42.72], [-12.23, 0.84, 42.72], [-13.97, 4.65, 42.73], [-16.73, 0.84, 42.72], [-9.47, 4.65, 42.72], [-14.48, 2.4, 41.18], [-11.72, 3.09, 41.19], [-11.72, 6.21, 41.18], [-14.48, 6.91, 41.18], [-10.35, 0.84, 40.84], [-15.85, 4.65, 40.84], [-15.85, 0.84, 40.84], [-10.35, 4.65, 40.84], [-17.22, 6.9, 40.5], [-8.98, 6.21, 40.5], [-8.98, 3.09, 40.5], [-17.23, 2.4, 40.5], [-13.1, 6.56, 38.96], [-13.1, 2.75, 38.96], [-18.6, 6.56, 38.96], [-18.6, 2.75, 38.96], [-11.73, 0.84, 38.96], [-14.47, 4.65, 38.96], [-17.73, 4.65, 38.96], [-19.47, 0.84, 38.97], [-11.23, 4.65, 38.96], [-14.97, 0.84, 38.96], [-19.98, 6.21, 37.42], [-17.22, 6.91, 37.43], [-17.23, 2.4, 37.42], [-19.98, 3.09, 37.42], [-15.85, 4.65, 37.08], [-10.35, 0.84, 37.08], [-10.35, 4.65, 37.08], [-15.85, 0.84, 37.08], [-11.72, 3.09, 36.74], [-14.48, 2.4, 36.75], [-14.48, 6.91, 36.74], [-11.72, 6.21, 36.74], [-18.49, 2.69, 35.25], [-18.55, 6.55, 35.27], [-13.15, 2.76, 35.23], [-13.15, 6.54, 35.22], [-17.2, 4.65, 35.14], [-19.91, 0.82, 35.23], [-12.23, 0.83, 35.19], [-13.92, 4.65, 35.26], [-16.71, 0.82, 35.14], [-9.45, 4.59, 35.21], [-14.5, 2.42, 33.7], [-11.71, 3.09, 33.71], [-11.73, 6.21, 33.67], [-14.51, 6.88, 33.69], [-10.5, 0.84, 33.47], [-15.89, 4.66, 33.07], [-15.75, 0.85, 33.16], [-10.41, 4.65, 33.42], [-17.19, 6.95, 32.72], [-20.03, 6.25, 32.92], [-20.02, 3.02, 33.08], [-17.17, 2.4, 32.84], [-13.08, 6.6, 31.43], [-13.05, 2.74, 31.45], [-18.74, 6.49, 31.48], [-18.77, 2.85, 31.58], [-11.46, 0.82, 31.4], [-14.3, 4.68, 31.48], [-17.86, 4.66, 31.43], [-19.15, 0.87, 31.12], [-11.13, 4.62, 31.5], [-14.58, 0.83, 31.47], [-19.98, 6.2, 29.73], [-20.07, 3.27, 30.09], [-9.98, 0.54, 29.62], [-10.47, 4.59, 29.65], [-11.96, 3.21, 29.35], [-11.53, 6.32, 29.29], [-0.62, 2.94, 48.53], [-0.64, 6.34, 48.53], [-21.21, 0.86, 48.31], [-21.53, 4.65, 48.19], [-8.99, 6.12, 47.96], [-8.99, 3.18, 47.96], [-2.1, 6.58, 46.56], [-2.1, 2.72, 46.55], [-7.78, 6.47, 46.39], [-7.77, 2.83, 46.38], [-0.49, 0.84, 46.5], [-3.31, 4.65, 46.43], [-6.86, 4.65, 46.44], [-8.29, 0.84, 46.69], [-0.23, 4.64, 46.39], [-3.63, 0.84, 46.48], [-20.02, 6.24, 44.89], [-6.19, 6.93, 45.1], [-6.19, 2.37, 45.09], [-20.02, 3.07, 44.89], [-4.86, 4.66, 44.79], [-21.51, 0.84, 44.48], [-21.43, 4.65, 44.51], [-4.76, 0.84, 44.74], [-0.7, 3.07, 44.23], [-3.47, 2.39, 44.23], [-3.48, 6.91, 44.23], [-0.7, 6.23, 44.23], [-7.6, 2.74, 42.72], [-7.6, 6.56, 42.72], [-2.1, 2.75, 42.72], [-2.1, 6.56, 42.72], [-6.23, 4.65, 42.72], [-19.97, 0.84, 42.72], [-1.22, 0.84, 42.72], [-2.97, 4.65, 42.73], [-5.73, 0.84, 42.72], [-20.47, 4.65, 42.72], [-3.48, 2.4, 41.18], [-0.71, 3.09, 41.19], [-0.72, 6.21, 41.18], [-3.47, 6.91, 41.18], [-21.35, 0.84, 40.84], [-4.85, 4.65, 40.84], [-4.85, 0.84, 40.84], [-21.35, 4.65, 40.84], [-6.22, 6.9, 40.5], [-19.98, 6.21, 40.5], [-19.98, 3.09, 40.5], [-6.22, 2.4, 40.5], [-2.1, 6.56, 38.96], [-2.1, 2.75, 38.96], [-7.6, 6.56, 38.96], [-7.6, 2.75, 38.96], [-0.73, 0.84, 38.96], [-3.46, 4.65, 38.96], [-6.73, 4.65, 38.96], [-8.47, 0.84, 38.97], [-0.23, 4.65, 38.96], [-3.96, 0.84, 38.96], [-8.98, 6.21, 37.42], [-6.22, 6.91, 37.43], [-6.22, 2.4, 37.42], [-8.97, 3.09, 37.42], [-4.85, 4.65, 37.08], [-21.35, 0.84, 37.08], [-21.35, 4.65, 37.08], [-4.85, 0.84, 37.08], [-0.71, 3.09, 36.74], [-3.48, 2.4, 36.75], [-3.47, 6.91, 36.74], [-0.72, 6.21, 36.74], [-7.55, 2.75, 35.28], [-7.49, 6.61, 35.28], [-2.15, 2.76, 35.23], [-2.14, 6.54, 35.24], [-6.2, 4.65, 35.16], [-8.93, 0.85, 35.22], [-1.24, 0.84, 35.22], [-2.94, 4.65, 35.27], [-5.72, 0.86, 35.16], [-20.45, 4.7, 35.19], [-3.5, 2.42, 33.7], [-0.73, 3.1, 33.7], [-0.7, 6.21, 33.73], [-3.49, 6.9, 33.72], [-21.53, 0.85, 33.52], [-4.89, 4.62, 33.1], [-4.75, 0.84, 33.18], [-21.43, 4.65, 33.4], [-6.14, 6.88, 32.9], [-9.0, 6.27, 33.14], [-9.02, 3.06, 32.94], [-6.19, 2.35, 32.76], [-2.09, 6.59, 31.52], [-2.08, 2.72, 31.45], [-7.73, 6.44, 31.67], [-7.74, 2.79, 31.49], [-0.51, 0.87, 31.51], [-3.31, 4.63, 31.51], [-6.84, 4.62, 31.44], [-8.14, 0.79, 31.23], [-0.21, 4.67, 31.5], [-3.61, 0.86, 31.47], [-9.0, 6.05, 30.16], [-8.98, 3.01, 29.75], [-21.09, 1.0, 29.67], [-21.57, 4.71, 29.62], [-0.59, 2.94, 29.32], [-0.95, 6.3, 29.47]], "relaxed_positions_A": [[-15.41, 1.27, 7.47], [-17.61, 2.54, 8.06], [-17.61, 0.0, 10.07], [-15.41, 1.27, 11.99], [-17.61, 2.54, 12.8], [-15.41, 1.27, 14.69], [-17.61, 2.54, 15.5], [-17.61, 0.0, 17.44], [-15.41, 1.27, 19.38], [-17.61, 2.54, 20.18], [-15.41, 1.27, 22.08], [-17.61, 2.53, 22.89], [-17.6, 7.6, 24.84], [-15.29, 1.32, 27.01], [-17.56, 2.53, 27.46], [-17.61, 5.09, 7.47], [-19.81, 6.36, 8.06], [-19.81, 3.82, 10.07], [-17.61, 5.08, 11.99], [-19.81, 6.35, 12.8], [-17.61, 5.08, 14.69], [-19.81, 6.35, 15.5], [-19.81, 3.81, 17.44], [-17.61, 5.08, 19.38], [-19.81, 6.35, 20.18], [-17.61, 5.08, 22.08], [-19.81, 6.35, 22.89], [-19.76, 3.8, 24.82], [-17.52, 5.04, 26.77], [-19.54, 6.28, 27.7], [-11.01, 1.27, 7.47], [-13.21, 2.54, 8.06], [-13.2, 0.0, 10.07], [-11.0, 1.27, 11.99], [-13.21, 2.54, 12.8], [-11.0, 1.27, 14.69], [-13.21, 2.54, 15.5], [-13.21, 0.0, 17.44], [-11.0, 1.27, 19.38], [-13.21, 2.54, 20.18], [-11.0, 1.27, 22.08], [-13.2, 2.55, 22.86], [-13.24, 0.09, 24.77], [-10.88, 1.34, 26.73], [-12.93, 2.75, 27.68], [-13.21, 5.09, 7.47], [-15.41, 6.36, 8.06], [-15.41, 3.82, 10.07], [-13.21, 5.08, 11.99], [-15.41, 6.35, 12.8], [-13.21, 5.08, 14.69], [-15.41, 6.35, 15.5], [-15.41, 3.81, 17.44], [-13.21, 5.08, 19.38], [-15.41, 6.35, 20.18], [-13.21, 5.08, 22.08], [-15.42, 6.36, 22.88], [-15.41, 3.75, 24.79], [-13.31, 5.07, 26.46], [-15.36, 6.36, 27.36], [-6.61, 1.27, 7.47], [-8.81, 2.54, 8.06], [-8.8, 0.0, 10.07], [-6.6, 1.27, 11.99], [-8.8, 2.54, 12.8], [-6.6, 1.27, 14.69], [-8.8, 2.54, 15.5], [-8.8, 7.62, 17.44], [-6.6, 1.27, 19.38], [-8.8, 2.54, 20.18], [-6.6, 1.27, 22.08], [-8.79, 2.54, 22.9], [-8.81, 0.03, 24.87], [-6.62, 1.23, 27.05], [-8.6, 2.79, 27.7], [-8.81, 5.09, 7.47], [-11.01, 6.36, 8.06], [-11.0, 3.82, 10.07], [-8.8, 5.08, 11.99], [-11.0, 6.35, 12.8], [-8.8, 5.08, 14.69], [-11.0, 6.35, 15.5], [-11.0, 3.81, 17.44], [-8.8, 5.08, 19.38], [-11.0, 6.35, 20.18], [-8.8, 5.08, 22.08], [-11.0, 6.37, 22.88], [-11.0, 3.83, 24.79], [-8.99, 5.19, 26.91], [-11.43, 6.46, 27.32], [-2.21, 1.27, 7.47], [-4.4, 2.54, 8.06], [-4.4, 0.0, 10.07], [-2.2, 1.27, 11.99], [-4.4, 2.54, 12.8], [-2.2, 1.27, 14.69], [-4.4, 2.54, 15.5], [-4.4, 0.0, 17.44], [-2.2, 1.27, 19.38], [-4.4, 2.54, 20.18], [-2.2, 1.27, 22.08], [-4.41, 2.53, 22.91], [-4.4, 7.56, 24.87], [-2.27, 1.18, 26.73], [-4.39, 2.51, 27.48], [-4.41, 5.09, 7.47], [-6.61, 6.36, 8.06], [-6.6, 3.82, 10.07], [-4.4, 5.08, 11.99], [-6.6, 6.35, 12.8], [-4.4, 5.08, 14.69], [-6.6, 6.35, 15.5], [-6.6, 3.81, 17.44], [-4.4, 5.08, 19.38], [-6.6, 6.35, 20.18], [-4.4, 5.08, 22.08], [-6.6, 6.35, 22.92], [-6.61, 3.8, 24.86], [-4.34, 5.07, 26.99], [-6.62, 6.28, 27.54], [-19.81, 1.27, 7.47], [-0.0, 2.54, 8.06], [-22.01, 0.0, 10.07], [-19.81, 1.27, 11.99], [-22.01, 2.54, 12.8], [-19.81, 1.27, 14.69], [-22.01, 2.54, 15.5], [0.0, 0.0, 17.44], [-19.81, 1.27, 19.38], [-22.01, 2.54, 20.18], [-19.81, 1.27, 22.08], [-0.0, 2.54, 22.9], [-21.99, 7.62, 24.84], [-19.84, 1.25, 26.88], [-0.35, 2.7, 27.35], [-0.0, 5.09, 7.47], [-2.2, 6.36, 8.06], [-2.2, 3.82, 10.07], [0.0, 5.08, 11.99], [-2.2, 6.35, 12.8], [0.0, 5.08, 14.69], [-2.2, 6.35, 15.5], [-2.2, 3.81, 17.44], [0.0, 5.08, 19.38], [-2.2, 6.35, 20.18], [0.0, 5.08, 22.08], [-2.2, 6.35, 22.89], [-2.24, 3.85, 24.8], [-21.82, 5.11, 26.72], [-1.95, 6.35, 27.75], [-11.63, 2.94, 48.53], [-11.64, 6.34, 48.53], [-10.2, 0.86, 48.31], [-10.52, 4.65, 48.19], [-19.99, 6.11, 47.96], [-19.99, 3.17, 47.96], [-13.1, 6.58, 46.56], [-13.1, 2.72, 46.55], [-18.78, 6.47, 46.39], [-18.77, 2.83, 46.39], [-11.49, 0.84, 46.5], [-14.31, 4.65, 46.44], [-17.86, 4.65, 46.44], [-19.29, 0.84, 46.69], [-11.23, 4.64, 46.39], [-14.63, 0.83, 46.49], [-9.02, 6.24, 44.89], [-17.19, 6.93, 45.1], [-17.19, 2.37, 45.09], [-9.02, 3.06, 44.89], [-15.86, 4.65, 44.8], [-10.5, 0.84, 44.49], [-10.43, 4.65, 44.52], [-15.76, 0.84, 44.74], [-11.7, 3.07, 44.23], [-14.47, 2.39, 44.24], [-14.48, 6.9, 44.23], [-11.7, 6.23, 44.24], [-18.6, 2.74, 42.72], [-18.6, 6.55, 42.73], [-13.1, 2.74, 42.73], [-13.1, 6.56, 42.72], [-17.23, 4.65, 42.73], [-8.96, 0.84, 42.73], [-12.22, 0.84, 42.72], [-13.97, 4.65, 42.73], [-16.73, 0.84, 42.73], [-9.46, 4.64, 42.73], [-14.48, 2.4, 41.19], [-11.72, 3.09, 41.19], [-11.72, 6.21, 41.19], [-14.47, 6.9, 41.19], [-10.35, 0.84, 40.85], [-15.85, 4.65, 40.84], [-15.85, 0.84, 40.85], [-10.35, 4.65, 40.85], [-17.22, 6.9, 40.51], [-8.98, 6.21, 40.51], [-8.97, 3.09, 40.5], [-17.22, 2.39, 40.51], [-13.1, 6.55, 38.97], [-13.1, 2.74, 38.97], [-18.6, 6.55, 38.97], [-18.6, 2.74, 38.97], [-11.73, 0.83, 38.97], [-14.46, 4.65, 38.97], [-17.73, 4.65, 38.97], [-19.47, 0.84, 38.97], [-11.23, 4.65, 38.97], [-14.97, 0.83, 38.97], [-19.98, 6.21, 37.43], [-17.22, 6.9, 37.43], [-17.22, 2.39, 37.43], [-19.98, 3.09, 37.43], [-15.85, 4.65, 37.09], [-10.35, 0.84, 37.09], [-10.35, 4.65, 37.09], [-15.85, 0.84, 37.09], [-11.72, 3.09, 36.75], [-14.48, 2.4, 36.75], [-14.47, 6.9, 36.75], [-11.72, 6.2, 36.75], [-18.49, 2.69, 35.22], [-18.54, 6.56, 35.24], [-13.15, 2.75, 35.22], [-13.15, 6.54, 35.21], [-17.19, 4.65, 35.15], [-19.92, 0.82, 35.23], [-12.23, 0.83, 35.2], [-13.92, 4.65, 35.27], [-16.71, 0.82, 35.16], [-9.45, 4.59, 35.21], [-14.5, 2.41, 33.7], [-11.72, 3.09, 33.7], [-11.74, 6.2, 33.66], [-14.52, 6.88, 33.7], [-10.49, 0.83, 33.45], [-15.88, 4.66, 33.07], [-15.75, 0.84, 33.15], [-10.42, 4.64, 33.42], [-17.21, 6.95, 32.76], [-20.03, 6.25, 32.93], [-20.01, 3.03, 33.08], [-17.18, 2.4, 32.86], [-13.06, 6.59, 31.38], [-13.04, 2.74, 31.43], [-18.74, 6.49, 31.49], [-18.77, 2.85, 31.58], [-11.47, 0.82, 31.4], [-14.28, 4.68, 31.5], [-17.85, 4.66, 31.45], [-19.17, 0.86, 31.17], [-11.12, 4.62, 31.5], [-14.58, 0.82, 31.47], [-19.98, 6.21, 29.74], [-20.05, 3.28, 30.1], [-9.97, 0.55, 29.61], [-10.46, 4.59, 29.64], [-11.95, 3.21, 29.36], [-11.53, 6.32, 29.3], [-0.62, 2.94, 48.53], [-0.63, 6.34, 48.53], [-21.2, 0.86, 48.31], [-21.53, 4.65, 48.19], [-8.99, 6.11, 47.96], [-8.99, 3.17, 47.96], [-2.1, 6.58, 46.56], [-2.1, 2.72, 46.55], [-7.77, 6.47, 46.39], [-7.77, 2.83, 46.39], [-0.49, 0.84, 46.5], [-3.31, 4.65, 46.44], [-6.86, 4.65, 46.44], [-8.28, 0.84, 46.69], [-0.23, 4.64, 46.39], [-3.62, 0.83, 46.49], [-20.02, 6.24, 44.89], [-6.19, 6.93, 45.1], [-6.19, 2.37, 45.09], [-20.02, 3.06, 44.89], [-4.86, 4.65, 44.8], [-21.5, 0.84, 44.49], [-21.43, 4.65, 44.52], [-4.76, 0.84, 44.74], [-0.69, 3.07, 44.23], [-3.47, 2.39, 44.24], [-3.47, 6.9, 44.23], [-0.69, 6.23, 44.24], [-7.6, 2.74, 42.72], [-7.59, 6.55, 42.73], [-2.09, 2.74, 42.73], [-2.09, 6.56, 42.72], [-6.23, 4.65, 42.73], [-19.97, 0.84, 42.73], [-1.22, 0.84, 42.72], [-2.96, 4.65, 42.73], [-5.73, 0.84, 42.73], [-20.47, 4.64, 42.73], [-3.47, 2.4, 41.19], [-0.71, 3.09, 41.19], [-0.71, 6.21, 41.19], [-3.47, 6.9, 41.19], [-21.35, 0.84, 40.85], [-4.84, 4.65, 40.84], [-4.84, 0.84, 40.85], [-21.35, 4.65, 40.85], [-6.21, 6.9, 40.51], [-19.98, 6.21, 40.51], [-19.98, 3.09, 40.5], [-6.22, 2.39, 40.51], [-2.09, 6.55, 38.97], [-2.09, 2.74, 38.97], [-7.6, 6.55, 38.97], [-7.59, 2.74, 38.97], [-0.72, 0.83, 38.97], [-3.46, 4.65, 38.97], [-6.72, 4.65, 38.97], [-8.47, 0.84, 38.97], [-0.22, 4.65, 38.97], [-3.96, 0.83, 38.97], [-8.97, 6.21, 37.43], [-6.21, 6.9, 37.43], [-6.22, 2.39, 37.43], [-8.97, 3.09, 37.43], [-4.84, 4.65, 37.09], [-21.35, 0.84, 37.09], [-21.35, 4.65, 37.09], [-4.84, 0.84, 37.09], [-0.71, 3.09, 36.75], [-3.47, 2.4, 36.75], [-3.47, 6.9, 36.75], [-0.72, 6.2, 36.75], [-7.54, 2.73, 35.25], [-7.49, 6.61, 35.25], [-2.15, 2.76, 35.22], [-2.14, 6.54, 35.23], [-6.2, 4.64, 35.18], [-8.93, 0.85, 35.23], [-1.23, 0.84, 35.22], [-2.93, 4.65, 35.27], [-5.72, 0.85, 35.18], [-20.46, 4.7, 35.2], [-3.52, 2.41, 33.72], [-0.73, 3.1, 33.7], [-0.71, 6.21, 33.72], [-3.48, 6.91, 33.71], [-21.52, 0.86, 33.49], [-4.88, 4.6, 33.11], [-4.75, 0.84, 33.17], [-21.43, 4.65, 33.39], [-6.15, 6.87, 32.93], [-8.99, 6.26, 33.14], [-9.02, 3.05, 32.95], [-6.21, 2.35, 32.8], [-2.09, 6.58, 31.5], [-2.1, 2.71, 31.35], [-7.72, 6.44, 31.66], [-7.74, 2.79, 31.5], [-0.54, 0.88, 31.5], [-3.31, 4.62, 31.52], [-6.83, 4.61, 31.46], [-8.13, 0.79, 31.26], [-0.21, 4.67, 31.5], [-3.65, 0.86, 31.46], [-9.0, 6.04, 30.18], [-8.97, 3.01, 29.77], [-21.08, 0.98, 29.66], [-21.55, 4.71, 29.62], [-0.57, 2.95, 29.32], [-0.93, 6.3, 29.48]], "largest_force_eV_per_A": 0.069}, "notes_on_the_results": {"warnings": ["La₂Hf₂O₇'s bare levels, and so the dipole, are those of its partly filled plane, and may be far from a real surface's. So may the line-up, where the crystals hardly bond."]}, "run_times": ["structure search with the learned potential PET-MAD and D3 (370 atoms): 1,127 s on 16 vCPUs (AMD EPYC).", "r²SCAN+rVV10 potentials and edges of a bulk crystal in our DFT code, 2 runs (5 to 22 atoms): 5 to 9 s each on 16 vCPUs (AMD EPYC).", "HSE06 band edges of a bulk crystal in our DFT code (5 atoms): 12 s on 16 vCPUs (AMD EPYC).", "HSE06 band edges of a bulk crystal in our DFT code (22 atoms): 20 s on 60 vCPUs (AMD EPYC).", "r²SCAN+rVV10 relaxation of a slab in our DFT code (370 atoms): 1,595 s on 60 vCPUs (Intel Xeon).", "r²SCAN+rVV10 single point of a slab in our DFT code (370 atoms): 1,129 s on 60 vCPUs (Intel Xeon).", "r²SCAN+rVV10 relaxation of a slab in our DFT code, 2 runs (150 to 220 atoms): 133 to 575 s each on 16 vCPUs (Intel Xeon).", "r²SCAN+rVV10 single point of a slab in our DFT code, 2 runs (150 to 220 atoms): 291 to 577 s each on 16 vCPUs (Intel Xeon)."]}